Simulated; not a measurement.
{"material": "P-3m1 SbTe(0001) on R-3m YOF(0001)", "family": "junctions of semiconductors and insulators", "design": {"substrate": "YOF", "film": "SbTe", "fit": 1}, "method": "Our DFT code. r²SCAN+rVV10 with PAW at 480 eV and a dipole correction, on two stoichiometric slabs that meet at one interface, in vacuum. A metal's slab is about 12 Å thick, and another's about 18 to 22 Å, or less in the densest crystals. The learned potential PET-MAD, with D3, thins the strained film, relaxes each slab's far face, and searches the placings of a few stored endings. It moves a magnetic metal, and some other magnets, only as a whole, and those thin as a usual metal does. For up to three pairs of endings, DFT then relaxes up to 6 Å on each side of the interface, with the rest of the film rigid, and the same atoms of each slab alone. The values are those of the pair with the highest work of separation less the cost of its two cuts, which is the potential's less what the bare slabs gain in DFT. Band edges are the unstrained bulk crystals' in HSE06, plus spin–orbit shifts from r²SCAN in VASP where an element is as heavy as Cu (in a magnet, only with Se, Br, Te or I). They are lined up by the atoms' potentials in each slab's middle, and followed to the interface along any field there. Where a metal's carriers enter r²SCAN's own bands, they are read just behind the relaxed atoms. The crystals were relaxed once beforehand in VASP's r²SCAN+rVV10, and PET-MAD ranked their faces.", "check_against_measurements": {"summary": "The valence offsets were compared with published measurements on 103 pairs, whatever face was measured, and the conduction offsets on 40, many of them derived from measured gaps. They were 0.91 and 0.93 eV off (root mean square). Half of the valence offsets were within 0.38 eV, but 19 missed by over 1 eV, and the worst by 3.9 eV. Sorted afterwards, those with a face that is said to be made neutral by a partly filled plane, or with a warning of a field, did no better than predicting no change, and those with a gap of over 6 eV were about 1.2 eV off. The work and the dipole are unchecked. About a fifth of the library was added after this comparison: most of its magnets, ordered alloys and semimetals, every crystal of over 24 atoms, and those with Pr, Nd or a noble gas.", "properties": {"valence offset": {"bar": "missed, with a mean error in a change of 0.92 eV, against a bar of 0.35 and 1.76 for predicting no change", "least_change_taken_as_resolved": "0.95 eV"}, "conduction offset": {"bar": "missed, with a mean error in a change of 0.70 eV, against a bar of 0.35 and 1.42 for predicting no change", "least_change_taken_as_resolved": "0.95 eV"}}}, "known_limit": "Our DFT code often warns that a k-mesh, which is shifted off Γ, lacks the crystal's symmetry. For 107 bulk crystals with that warning, the HSE06 gaps were within 0.1 eV of VASP's. Its effect on the slabs is untested.", "no_result": "The band edges of bulk SbTe couldn't be calculated, so no DFT was run on the interface. The electrons did not reach self-consistency.", "run_times": ["structure search with the learned potential PET-MAD and D3 (108 atoms): 200 s on 16 vCPUs (AMD EPYC).", "r²SCAN+rVV10 potentials and edges of a bulk crystal in our DFT code, 2 runs (6 to 12 atoms): 6 to 11 s each on 16 vCPUs (AMD EPYC).", "HSE06 band edges of a bulk crystal in our DFT code, 2 runs (6 to 12 atoms): 9 to 38 s each on 16 vCPUs (AMD EPYC)."]}